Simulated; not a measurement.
{"formula": "RaThAs2", "space_group": "R-3m", "property": "orbital make-up of the electronic states", "method": {"name": "r²SCAN+rVV10, with Löwdin's projections of the states", "program": "our DFT code", "known_error": "In our tests on 61 crystals, our DFT code and VASP agreed within 0.05 eV on a centre and 1 point on a share nine times in ten, but another choice of orbitals often changes a share by 10 to 60% of itself, and typically moves a centre by 0.1 eV, or by 0.3 for an early metal's d and 0.7 for a metal's p."}, "notes": ["Our DFT code projects the states on free atoms' orbitals, made orthogonal by Löwdin's method, and our own script averages over energy, so counts and shares are approximate.", "A shell's centre is the mean energy of the middle 80% of its filled states, over all its element's atoms, and its marks are the means around their 10% and 90% points. Its count includes its share of the bonds, so a formally empty shell has one too.", "Energies are from the valence-band top, and states are counted down to −12 eV, or −17 for Th 6d, As 4s and As 4p. A shell may have gaps between its marks, so its centre is a mean and needn't be a level. Weight in a distant band can pull a mark far out, and the centre too.", "The shares of the highest filled and the lowest empty state are means over any states that are degenerate with them. Those within 0.3 eV can differ, since a flatter band nearby can outweigh that state.", "In reality the 5f states of Th are much changed by spin–orbit coupling and by correlation, which are left out, so their figures are only a rough guide.", "The rest of the states lies in shells that aren't named, such as most elements' outer s, or in no orbital, as between the atoms. Most metals' empty p shells aren't projected on, so their neighbours' counts and shares take in part of that weight.", "The empty d shell of Ra is projected on for the shares, and not for the counts.", "The d shells of Ra and Th are wide enough to take in part of the neighbours' states, so their weight in the filled states can be too high.", "The f shell of Th is empty in the free atom, so its count is mixed in from other states, and its weight in the filled states depends much on the projection.", "r²SCAN puts the empty f levels of Th too low, so their share of the lowest empty states can be too high.", "These states are calculated without spin–orbit coupling, which would split Th 5f and Th 6d.", "The remaining notes are on the crystal's structure and ground state.", "Nearly all the compounds of Ra from which the hull is built are copies of like elements' compounds, so a missing competing phase is likelier than usual.", "With spin–orbit coupling a gap in r²SCAN+rVV10 is usually too narrow, so it needn't be nearer the real one than the gap without."], "caution": "The crystal's structure or ground state is in some doubt; see the notes after the results.", "values": {"filled_shells": {"Th 6d": {"electrons_per_atom": 2.4, "centre_eV": null, "lower_mark_eV": null, "upper_mark_eV": -0.8}, "Th 5f": {"electrons_per_atom": 0.5, "centre_eV": -0.76, "lower_mark_eV": -3.9, "upper_mark_eV": -0.2}, "As 4s": {"electrons_per_atom": 1.6, "centre_eV": -9.15, "lower_mark_eV": -10.4, "upper_mark_eV": -8.4}, "As 4p": {"electrons_per_atom": 4.2, "centre_eV": -1.25, "lower_mark_eV": -2.5, "upper_mark_eV": -0.4}}, "shares_within_0.3_eV_of_the_valence_band_top_percent": {"As 4p": 71, "Th 5f": 14, "Ra 6d": 8, "Th 6d": 4, "the rest": 4}, "shares_within_0.3_eV_of_the_conduction_band_bottom_percent": {"Ra 6d": 45, "Th 6d": 41, "As 4p": 7, "Th 5f": 4, "the rest": 3}, "shares_of_the_highest_filled_state_percent": {"As 4p": 74, "Th 5f": 24, "the rest": 2}, "shares_of_the_lowest_empty_state_percent": {"Ra 6d": 51, "Th 6d": 44, "As 4p": 2, "the rest": 2}}, "structure": {"cell": {"a": 4.448, "c": 23.076}, "sites": [["Ra", "3a", 0, 0, 0], ["Th", "3b", 0, 0, 0.5], ["As", "6c", 0, 0, 0.2353]], "relaxed_in": "r²SCAN+rVV10", "starting_structure": "a guess, made by putting other elements into another crystal's structure, with its cell estimated from like compounds, by learned potentials and a fit to DFT's volumes"}, "ground_state": {"method": "r²SCAN+rVV10", "program": "our DFT code", "energy_above_hull_meV_per_atom": 0, "magnetic_order": "none"}, "notes_on_the_results": {"notes": ["Part of Th 6d lies far down, among the s bands, which pull its lower mark down to −8.9 eV, and can pull its centre too, which comes out at −2.29 eV, so neither is given as a value.", "The remaining notes are on the crystal's structure and ground state.", "At its size, the gap in r²SCAN+rVV10 is typically 20 to 40% too narrow, by our tests, and can be under half the real one."]}, "run_times": {"this_property": ["Our DFT code, r²SCAN+rVV10 single point with density of states, 2 runs (4 atoms, 8×8×8 k-mesh, 15×15×15 k-mesh for the density of states): 21 to 28 s each on 16 vCPUs (Intel Xeon).", "Of these, the runs added for the analysis of the shells (methods run: r²SCAN+rVV10) used 7.5 vCPU-minutes.", "Of these, the runs added for the analysis of the band edges (methods run: r²SCAN+rVV10) used 5.6 vCPU-minutes.", "A calculation may also rest on runs that weren't added for it."]}}